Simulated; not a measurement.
{"series": "Core-level shifts of the host's atoms around a guest on a site of W next to an interstitial H in bulk 2H-WSe₂", "what_changes": "the guest and the charge, and with them at times the shape or the kind of site", "about": "These values are gathered from the members' own records, and the series may have further members that aren't given here. A pair of members is compared in the methods that have both. The methods disagree on it if two put it in opposite orders, each by more than any stated margin, and it's otherwise too close to tell if one is within that margin. Signs are counted likewise. A percentage is null where the mean size is within the margin. Agreement between methods doesn't show that they're right.", "quantities": [{"quantity": "the Se 3d shift of any Se that is bonded to H, or else of the defect's own Se, or else of the one whose bonds it changes most, or if our count of bonds finds none, of the one within 5.5 Å that has the largest initial-state shift, against its own site in the perfect crystal (or, if it's on none, the mean of the sites), in eV", "methods_and_checks": ["Each is a ΔSCF shift in VASP, with a whole core hole, on r²SCAN's structure in a cell of 120 sites, and is positive for a higher binding energy. A small v is a vacancy. This method missed its lab check: r²SCAN's shifts of hosts' atoms were a mean 56% off those measured for the same bonds at surfaces, at interfaces and in films, mostly too large at charged defects and too small at neutral ones, and its shifts of guests were 89% off. That of Si–H in silicon had the wrong sign, and no metal's line was checked."], "members": [{"member": "Mo_W–H_i(+1)", "note": "The Se is on or near a site of its own, 2.5 Å from the nearest part of the defect, and has 2 W at 2.52 Å and 1 Mo at 2.53 Å.", "r²SCAN": 0.36, "HSE06": 0.37, "PBEsol": 0.35}, {"member": "Nb_W–H_i(0)", "note": "The Se is on or near a site of its own, 2.6 Å from the nearest part of the defect, and has 2 W at 2.53 Å and 1 Nb at 2.55 Å.", "r²SCAN": -0.25, "HSE06": -0.25, "PBEsol": -0.23}, {"member": "Re_W–H_i(0)", "note": "The Se is on or near a site of its own, 2.5 Å from the nearest part of the defect, and has 2 W at 2.52 to 2.58 Å and 1 Re at 2.58 Å. Another Se's initial-state shift in r²SCAN is the other way, +0.16 eV against this one's -0.02.", "r²SCAN": -0.11, "HSE06": -0.13, "PBEsol": -0.06}, {"member": "Ta_W–H_i(0)", "note": "The Se is on or near a site of its own, 2.5 Å from the nearest part of the defect, and has 2 W at 2.54 Å and 1 Ta at 2.55 Å.", "r²SCAN": -0.22, "HSE06": -0.23, "PBEsol": -0.21}], "agreement": {"margin": 0.1, "all methods": {"on_each_member's_sign": {"agree": 3, "disagree": 0, "too_close_to_tell": 1}, "on_each_pair's_order": {"agree": 4, "disagree": 0, "too_close_to_tell": 2}}, "HSE06 against r²SCAN": {"on_each_member's_sign": {"agree": 4, "disagree": 0}, "on_each_pair's_order": {"agree": 4, "disagree": 0, "too_close_to_tell": 2}, "mean_difference": -0.005, "mean_absolute_difference_as_percent_of_the_mean_size": 4.3, "mean_absolute_difference_in_changes_between_members_as_percent_of_their_mean_size": 5.2}, "PBEsol against r²SCAN": {"on_each_member's_sign": {"agree": 3, "disagree": 0, "too_close_to_tell": 1}, "on_each_pair's_order": {"agree": 5, "disagree": 0, "too_close_to_tell": 1}, "mean_difference": 0.0175, "mean_absolute_difference_as_percent_of_the_mean_size": 9.6, "mean_absolute_difference_in_changes_between_members_as_percent_of_their_mean_size": 9.8}}}, {"quantity": "the W 4f shift of the defect's own W, or else of the one whose bonds it changes most, or if our count of bonds finds none, of the one within 5.5 Å that has the largest initial-state shift, against its own site in the perfect crystal (or, if it's on none, the mean of the sites), in eV", "methods_and_checks": ["Each is a ΔSCF shift in VASP, with a whole core hole, on r²SCAN's structure in a cell of 120 sites, and is positive for a higher binding energy. A small v is a vacancy. This method missed its lab check: r²SCAN's shifts of hosts' atoms were a mean 56% off those measured for the same bonds at surfaces, at interfaces and in films, mostly too large at charged defects and too small at neutral ones, and its shifts of guests were 89% off. That of Si–H in silicon had the wrong sign, and no metal's line was checked."], "members": [{"member": "Mo_W–H_i(+1)", "note": "The W is on or near a site of its own, 1.9 Å from the nearest part of the defect, and has 1 H at 1.91 Å and 6 Se at 2.52 to 2.55 Å.", "r²SCAN": 0.73, "HSE06": 0.74, "PBEsol": 0.68}, {"member": "Nb_W–H_i(0)", "note": "The W is on or near a site of its own, 1.9 Å from the nearest part of the defect, and has 1 H at 1.89 Å and 6 Se at 2.52 to 2.56 Å.", "r²SCAN": 0.32, "HSE06": 0.33, "PBEsol": 0.29}, {"member": "Re_W–H_i(0)", "note": "The W is on or near a site of its own, 1.8 Å from the nearest part of the defect, and has 1 H at 1.81 Å and 6 Se at 2.52 to 2.58 Å.", "r²SCAN": 0.16, "HSE06": 0.15, "PBEsol": 0.13}, {"member": "Ta_W–H_i(0)", "note": "The W is on or near a site of its own, 1.9 Å from the nearest part of the defect, and has 1 H at 1.89 Å and 6 Se at 2.52 to 2.56 Å. A list of an atom's neighbours stops at twelve or fourteen, and may skip mere contacts, so more atoms can lie within its range of lengths.", "r²SCAN": 0.32, "HSE06": 0.33, "PBEsol": 0.29}], "agreement": {"margin": 0.1, "all methods": {"on_each_member's_sign": {"agree": 4, "disagree": 0}, "on_each_pair's_order": {"agree": 5, "disagree": 0, "too_close_to_tell": 1}}, "HSE06 against r²SCAN": {"on_each_member's_sign": {"agree": 4, "disagree": 0}, "on_each_pair's_order": {"agree": 5, "disagree": 0, "too_close_to_tell": 1}, "mean_difference": 0.005, "mean_absolute_difference_as_percent_of_the_mean_size": 2.6, "mean_absolute_difference_in_changes_between_members_as_percent_of_their_mean_size": 3.5}, "PBEsol against r²SCAN": {"on_each_member's_sign": {"agree": 4, "disagree": 0}, "on_each_pair's_order": {"agree": 5, "disagree": 0, "too_close_to_tell": 1}, "mean_difference": -0.035, "mean_absolute_difference_as_percent_of_the_mean_size": 9.2, "mean_absolute_difference_in_changes_between_members_as_percent_of_their_mean_size": 3.5}}}]}